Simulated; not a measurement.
{"formula": "ZrTeO5", "space_group": "C2/c", "property": "orbital make-up of the electronic states", "method": {"name": "r²SCAN, with Löwdin's projections of the states", "program": "our DFT code", "known_error": "In our tests on 61 crystals, our DFT code and VASP agreed within 0.05 eV on a centre and 1 point on a share nine times in ten, but another choice of orbitals often changes a share by 10 to 60% of itself, and typically moves a centre by 0.1 eV, or by 0.3 for an early metal's d and 0.7 for a metal's p."}, "notes": ["Our DFT code projects the states on free atoms' orbitals, made orthogonal by Löwdin's method, and our own script averages over energy, so counts and shares are approximate.", "A shell's centre is the mean energy of the middle 80% of its filled states, over all its element's atoms, and its marks are the means around their 10% and 90% points. Its count includes its share of the bonds, so a formally empty shell has one too.", "What a shell has below the lowest energy that is counted, as in the 2s bands of N, O and F, is left out, so its count can be short.", "Energies are from the valence-band top, and states are counted down to −12 eV, or −17 for Te 5s. A shell may have gaps between its marks, so its centre is a mean and needn't be a level. Weight in a distant band can pull a mark far out, and the centre too.", "The shares of the highest filled and the lowest empty state are means over any states that are degenerate with them. Those within 0.3 eV can differ, since a flatter band nearby can outweigh that state.", "The rest of the states lies in shells that aren't named, such as most elements' outer s, or in no orbital, as between the atoms. Most metals' empty p shells aren't projected on, so their neighbours' counts and shares take in part of that weight.", "These states are calculated without spin–orbit coupling, which would split Te 5p.", "The remaining notes are on the crystal's structure and ground state.", "The gap in r²SCAN is typically 20 to 30% too narrow, by our tests."], "structure": {"cell": {"a": 8.547, "b": 6.223, "c": 7.372, "beta": 115.44}, "sites": [["Zr", "4e", 0, 0.4632, 0.25], ["Te", "4a", 0, 0, 0], ["O", "4e", 0, 0.1014, 0.25], ["O", "8f", 0.012, 0.3028, 0.9667], ["O", "8f", 0.2407, 0.0226, 0.6251]], "relaxed_in": "r²SCAN", "starting_structure": "a guess, made by putting other elements into another crystal's structure, and relaxing or resizing it with learned potentials"}, "values": {"filled_shells": {"Zr 4d": {"electrons_per_atom": 1.7, "centre_eV": -3.64, "lower_mark_eV": -6.6, "upper_mark_eV": -1.7}, "Te 5s": {"electrons_per_atom": 0.6, "centre_eV": -10.03, "lower_mark_eV": -11.0, "upper_mark_eV": -7.0}, "Te 5p": {"electrons_per_atom": 1.2, "centre_eV": -6.09, "lower_mark_eV": -8.5, "upper_mark_eV": -3.8}, "O 2p": {"electrons_per_atom": 5.0, "centre_eV": -2.87, "lower_mark_eV": -6.4, "upper_mark_eV": -0.9}}, "shares_within_0.3_eV_of_the_valence_band_top_percent": {"O 2p": 98, "Zr 4d": 1, "the rest": 1}, "shares_within_0.3_eV_of_the_conduction_band_bottom_percent": {"Te 5s": 32, "O 2p": 29, "Zr 4d": 21, "the rest": 18}, "shares_of_the_highest_filled_state_percent": {"O 2p": 99, "Zr 4d": 1}, "shares_of_the_lowest_empty_state_percent": {"Te 5s": 32, "O 2p": 27, "Zr 4d": 21, "the rest": 19}}, "ground_state": {"method": "r²SCAN", "program": "our DFT code", "energy_above_hull_meV_per_atom": 0, "magnetic_order": "none"}, "run_times": {"this_property": ["Our DFT code, r²SCAN single point with density of states (14 atoms, 100 k-points, 1,296-point k-mesh for the density of states): 27 s on 16 vCPUs (AMD EPYC)."]}}